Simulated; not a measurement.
{"material": "amorphous La₅₁Si₃₄Al₉Sc₆ oxide", "family": "silicate, aluminate and oxynitride glasses", "design": {"Al": 9, "Mg": 0, "Sr": 0, "La": 51, "Y": 0, "Sc": 6, "Ta": 0, "Ti": 0, "nitrogen": 0}, "nominal_atomic_percent": {"La": 19.1, "Si": 12.73, "Al": 3.37, "Sc": 2.25, "O": 62.55}, "method": "One small cell of this glass, which a learned potential quenched from the melt. r²SCAN in the DFT code relaxed the atoms without spin, in a cell whose volume the potential had set, and HSE06 was run on the result. A gap lies between a cell's highest filled and lowest empty levels at Γ, so tail and defect states count. The formation energy is from the elements' crystals and O₂ and N₂ molecules, with no correction. The quench is many orders of magnitude faster than any real melt's, and the glass has no hydrogen or pores, so a deposited film may be denser or lighter. This composition may crystallise or unmix when it is really melted.", "check_against_measurements": "None of these values has been checked against measurements.", "atoms_in_the_cell": {"Al": 3, "La": 15, "O": 50, "Sc": 2, "Si": 10}, "shows_crystalline_order": false, "formation_energy_ev_per_atom": -3.428, "r2scan_gap_ev": 4.246, "hse06_gap_ev": 5.316, "relaxation": {"converged": true, "steps": 12, "energy_change_ev": -0.14, "largest_force_left_ev_per_angstrom": 0.028}, "structure_from_the_learned_potential": {"cubic_cell_side_angstrom": 10.538, "positions_angstrom": {"Al": [[1.829, 7.503, 7.165], [3.337, 8.897, 9.531], [8.891, 9.752, 6.399]], "La": [[9.227, 8.553, 3.06], [4.993, 6.434, 2.556], [7.213, 2.026, 0.477], [6.565, 1.166, 4.152], [5.316, 7.006, 7.328], [0.091, 4.163, 10.099], [8.122, 2.991, 7.263], [4.128, 2.275, 8.68], [8.242, 8.585, 9.397], [1.435, 3.969, 6.665], [2.862, 0.494, 5.677], [8.557, 4.309, 3.983], [1.201, 5.586, 2.928], [3.745, 2.992, 1.926], [0.78, 0.35, 9.088]], "O": [[10.484, 8.871, 10.267], [1.189, 6.37, 10.285], [4.875, 0.592, 6.804], [1.163, 3.368, 1.802], [2.441, 8.561, 0.548], [4.315, 2.006, 4.253], [2.32, 3.884, 9.298], [9.785, 6.814, 4.44], [4.824, 7.742, 5.05], [3.689, 0.008, 10.005], [8.892, 2.125, 5.045], [1.003, 1.739, 5.213], [2.081, 0.989, 1.663], [7.752, 3.924, 9.463], [5.163, 8.608, 1.496], [7.377, 0.137, 6.246], [0.382, 4.368, 4.607], [8.352, 7.505, 0.967], [2.907, 6.156, 7.472], [7.226, 6.471, 8.786], [10.221, 3.224, 8.044], [7.328, 2.701, 2.655], [10.306, 1.749, 0.344], [5.103, 2.754, 0.221], [7.295, 10.113, 0.484], [6.298, 3.359, 5.434], [0.496, 7.629, 1.98], [9.812, 10.214, 4.95], [2.053, 8.846, 8.308], [0.29, 6.643, 6.94], [3.515, 5.239, 1.197], [2.302, 8.454, 5.723], [3.756, 3.431, 6.369], [8.567, 5.29, 6.241], [7.143, 9.619, 3.067], [9.242, 5.007, 1.535], [6.264, 9.171, 8.063], [2.878, 7.024, 3.512], [7.392, 6.203, 2.989], [8.605, 8.024, 6.439], [6.653, 5.477, 0.647], [4.297, 7.472, 9.332], [3.371, 9.609, 3.671], [10.265, 1.22, 2.92], [5.336, 0.572, 1.96], [5.21, 4.857, 8.901], [2.173, 1.444, 7.68], [4.352, 4.506, 3.887], [6.667, 1.363, 8.49], [9.457, 10.255, 7.95]], "Sc": [[3.266, 5.64, 9.686], [3.501, 10.037, 1.596]], "Si": [[6.67, 5.155, 9.552], [6.271, 9.764, 1.691], [3.358, 8.188, 4.503], [10.173, 1.251, 4.565], [6.264, 0.129, 7.478], [0.965, 7.84, 0.439], [4.695, 3.425, 5.056], [0.672, 1.809, 1.71], [7.985, 6.037, 1.472], [9.449, 6.659, 6.044]]}}, "structure_relaxed_by_dft": {"cubic_cell_side_angstrom": 10.538, "positions_angstrom": {"Al": [[1.792, 7.533, 7.173], [3.337, 8.939, 9.52], [8.88, 9.746, 6.348]], "La": [[9.131, 8.424, 3.155], [4.987, 6.466, 2.538], [7.219, 2.03, 0.495], [6.537, 1.117, 4.177], [5.245, 6.978, 7.336], [0.085, 4.179, 10.068], [8.112, 2.977, 7.269], [4.167, 2.317, 8.675], [8.239, 8.57, 9.42], [1.466, 3.869, 6.64], [2.86, 0.387, 5.727], [8.589, 4.26, 3.977], [1.182, 5.59, 2.883], [3.786, 3.012, 1.965], [0.787, 0.393, 9.047]], "O": [[10.49, 8.875, 10.212], [1.188, 6.396, 10.366], [4.879, 0.581, 6.841], [1.218, 3.408, 1.75], [2.42, 8.604, 0.533], [4.315, 2.009, 4.309], [2.29, 3.933, 9.274], [9.877, 6.679, 4.429], [4.741, 7.77, 5.111], [3.649, 0.055, 10.001], [8.93, 2.141, 5.093], [1.03, 1.649, 5.204], [2.062, 1.002, 1.706], [7.748, 3.939, 9.449], [5.136, 8.629, 1.446], [7.388, 0.163, 6.275], [0.495, 4.306, 4.575], [8.392, 7.453, 0.961], [2.868, 6.195, 7.506], [7.244, 6.478, 8.802], [10.224, 3.095, 8.065], [7.315, 2.652, 2.686], [10.342, 1.789, 0.329], [5.123, 2.752, 0.232], [7.284, 10.111, 0.476], [6.339, 3.31, 5.464], [0.466, 7.734, 2.019], [9.75, 10.226, 4.862], [2.115, 8.933, 8.23], [0.22, 6.715, 7.007], [3.542, 5.252, 1.199], [2.189, 8.419, 5.663], [3.835, 3.562, 6.393], [8.601, 5.269, 6.241], [7.101, 9.575, 3.053], [9.226, 4.962, 1.566], [6.278, 9.158, 8.073], [2.885, 6.966, 3.502], [7.415, 6.214, 3.003], [8.577, 8.024, 6.216], [6.65, 5.457, 0.667], [4.266, 7.491, 9.357], [3.337, 9.573, 3.654], [10.228, 1.388, 2.912], [5.32, 0.577, 1.962], [5.204, 4.882, 8.928], [2.212, 1.506, 7.663], [4.501, 4.505, 3.871], [6.68, 1.339, 8.525], [9.505, 10.159, 7.896]], "Sc": [[3.227, 5.677, 9.705], [3.467, 10.056, 1.591]], "Si": [[6.674, 5.171, 9.563], [6.248, 9.769, 1.675], [3.295, 8.161, 4.491], [10.176, 1.262, 4.548], [6.274, 0.118, 7.501], [0.941, 7.888, 0.477], [4.743, 3.433, 5.073], [0.687, 1.865, 1.702], [7.983, 6.004, 1.487], [9.46, 6.64, 6.023]]}}, "run_times": ["a learned potential's quench at 7 K/ps in LAMMPS, 4 melts to a run, 4 runs (398 to 403 atoms): 2,871 to 3,697 s each on 4 vCPUs (AMD EPYC).", "a learned potential's quench of 6 small cells in LAMMPS (80 atoms): 214 s on 4 vCPUs (AMD EPYC).", "r²SCAN relaxation, 6 runs (80 to 83 atoms): 32 to 188 s each on 16 vCPUs (AMD EPYC, Intel Xeon).", "r²SCAN single point, 6 runs (80 to 83 atoms): 8 to 21 s each on 16 vCPUs (AMD EPYC, Intel Xeon).", "HSE06 single point, 6 runs (80 to 83 atoms): 17 to 57 s each on 16 vCPUs (AMD EPYC, Intel Xeon)."]}